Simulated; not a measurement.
{"what": "One Ar atom of 25 eV hits a monolayer of WS₂, along the normal, as an ion from a plasma would", "aimed_at": "point 2 of an evenly scattered sequence", "series": "Other records change one of the energy, the projectile, the angle, the aim and the surface.", "method": "Born–Oppenheimer dynamics on r²SCAN forces from plane-wave PAW DFT in VASP, at a cutoff of 400 eV, with the PAW files S_GW, W_sv_GW and Ar_GW, the Γ point, Gaussian smearing of 0.08 eV and no dipole correction. Our script moved the atoms by velocity Verlet, with a varying time step. The slab was relaxed in r²SCAN, to forces of 0.01 eV/Å, and starts at rest, with no thermal or zero-point motion. The Ar arrives as a neutral atom with 25 eV far from the surface, and stands for an ion that has been neutralised on its way in. Atoms over 7.1 Å to the side of the first contact have a weak friction, which takes up what would have spread sideways, unless the projectile has touched them or they're off their sites. Spin-polarised states are tried as atoms come loose. They're also tried every 70 steps while a bond is broken. If a trial's state is lower, and the atom or group that gains the moment is loose, that gets the difference back as motion, having been pulled back by too high a state. Otherwise the difference is lost. Whatever comes clear of the slab is taken out of the cell, and its energy is corrected for the rest of its way by calculating it and the slab apart. The run ends 60 fs after the last atom had 1 eV or was on its way out, or at a limit of time or steps. It goes on for up to 510 fs after the hardest collision while a halogen, or a projectile heavier than He, is driven in and most of the energy is potential, since it may then rebound. If a bond has changed, or the slab has gained or lost an atom, it's then relaxed with its back held, which is a sudden quench.", "surface": "The sheet has the bulk crystal's lattice, and hangs free. For this impact it was repeated sideways, to 2.25 times the area. The cell is W₃₆S₇₂, over 313 Å², and 3.1 Å thick.", "known_errors": "This is one trajectory, and no yield or mean. The first collision changes smoothly with the aim and the energy, but what leaves and what damage stays can change wholly with a shift of a few tenths of an Å, as a real surface's vibrations would bring. The surface is undamaged, where one under a plasma is soon disordered. The electrons stay in their ground state, so an ion's neutralisation energy and any heating of the electrons are left out. Along the part of its path that lies no more than 1 Å outside the slab, Lindhard and Scharff's formula puts the projectile's loss to them at 0.6 eV (2% of its energy), which is only a rough guide for so slow an atom, and ignores the slab's gap, which should lessen it. The usual cells' sizes and frictions were tested with the learned potential NEP89 and a ZBL repulsion, on 780 impacts of Ar at 25 to 75 eV on 13 surfaces, against cells of about 800 to 1,500 atoms, which for the amorphous ones were wider but no deeper. The projectile's fate was the same in 97%, and the energy that it kept differed by a mean 0.4% of the impact's. Where either cell lost an atom off its top, both lost as many in about 70%. The counts of broken bonds differed by 28% of their mean. The sheet has no substrate, which would stiffen it, and could catch or send back what passes through. This sort of impact hasn't been checked against measurements.", "doubts": ["Some of these results are doubtful; see the notes after them."], "depths": "Depths count down from the host's top, which is the highest atom of its own elements in the slab at rest, outside any loose molecule, and are negative above that. Bonds are judged by distance.", "first_atoms_near_the_line_of_flight_in_r²SCAN": [{"atom": "S", "depth_Å": 0.0, "off_the_line_by_Å": 1.08, "bonded_to": "3 W", "its_shortest_bond_Å": 2.41, "Bader_charge_e": -0.7}, {"atom": "W", "depth_Å": 1.56, "off_the_line_by_Å": 1.12, "bonded_to": "6 S", "its_shortest_bond_Å": 2.41, "Bader_charge_e": 1.41}, {"atom": "S", "depth_Å": 3.13, "off_the_line_by_Å": 1.08, "bonded_to": "3 W", "its_shortest_bond_Å": 2.41, "Bader_charge_e": -0.7}], "outcome_in_r²SCAN": "The Ar is reflected, and keeps 5.21 eV (20.8% of its energy). Nothing else leaves within 702 fs. No bond is left broken or new.", "the_trajectory_in_r²SCAN": {"fs": 702, "steps": 226, "the_projectile's_greatest_depth_Å": -0.21, "its_closest_approaches_Å": {"S": 1.76, "W": 2.21}, "falls_to_a_lower_electronic_state": ["0.06 eV at 404 fs"], "what_came_clear": [{"what": "Ar", "through": "the top", "clear_after_fs": 150, "kinetic_energy_far_away_eV": 5.21, "degrees_from_the_normal": 5, "turned_by_degrees": 175, "cost_of_the_rest_of_its_way_when_taken_out_eV": 0.02}], "greatest_kinetic_energy_of_one_of_the_slab's_atoms_eV": {"S": {"in_the_trajectory": 4.49, "from_a_head-on_collision_of_two_free_atoms": 24.7}, "W": {"in_the_trajectory": 3.4, "from_a_head-on_collision_of_two_free_atoms": 14.66}}, "where_the_energy_is_at_the_end_eV": {"the_motion_of_all_that_left": 5.21, "the_motion_of_all_that_stayed": 5.62, "potential_energy": 9.83, "taken_up_by_friction": 4.53, "lost_in_changes_of_electronic_state": 0.06, "lost_by_the_total's_error": -0.25}, "some_steps": {"columns": ["fs", "the projectile's depth, Å", "its kinetic energy, eV", "its nearest atom, Å", "the slab's kinetic energy, eV", "the potential energy, eV"], "rows": [[1.2, -3.57, 25.02, "S 3.73", 0.0, -0.02], [7.1, -2.92, 24.92, "S 3.11", 0.0, 0.08], [13.0, -2.27, 24.06, "S 2.52", 0.01, 0.93], [19.2, -1.63, 20.17, "S 2.01", 0.28, 4.57], [26.5, -1.0, 11.52, "S 1.76", 2.7, 10.82], [39.2, -0.38, 3.14, "S 2.00", 3.88, 18.09], [67.4, -0.47, 1.86, "S 2.35", 8.67, 14.57], [85.5, -1.11, 3.6, "S 2.37", 4.63, 16.9], [100.3, -1.76, 4.51, "S 2.55", 3.54, 17.08], [127.0, -3.06, 5.19, "S 3.28", 2.9, 17.02], [140.0, -3.7, 5.23, "S 3.75", 3.27, 16.6], [180.6, null, null, null, 11.85, 7.96], [681.5, null, null, null, 8.6, 7.0]]}}, "the_hardest_collision": {"about": "The step with the greatest force on the projectile, before anything had left. Its potential energy counts from the slab at rest and the projectile far away, and is a single point in each method on r²SCAN's structures.", "fs": 26.5, "depth_Å": -1.0, "nearest_atom": "S", "distance_Å": 1.76, "r²SCAN_force_eV_per_Å": 19.9, "the_projectile's_kinetic_energy_eV": 11.52, "potential_energy_eV": {"r²SCAN": 10.82, "r²SCAN+rVV10": 10.64, "PBEsol": 9.97, "RPBE": 11.24}, "the_methods'_spread": "1.27 eV, which is 5% of the impact's energy"}, "starting_structure": {"about": "36 atoms at and beneath the first contact, relaxed in r²SCAN. All places are in Cartesian Å, with x and y from the aim, and z from the host's top. The line of flight crosses x = y = 0 at z = 2.00.", "cell": [[-9.512, 16.475, 0.0], [-9.512, -16.475, 0.0], [0.0, 0.0, 17.1]], "r²SCAN_gap_on_these_k-points_eV": 2.03, "atoms": ["S 0.61 0.89 0.00", "S -0.98 -1.85 0.00", "S -2.57 0.89 0.00", "S 2.19 -1.85 0.00", "S -0.98 3.64 0.00", "S 3.78 0.89 0.00", "S 2.19 3.64 0.00", "S -4.15 -1.85 0.00", "S 0.61 -4.60 0.00", "S -2.57 -4.60 0.00", "S -4.15 3.64 0.00", "S 5.36 -1.85 0.00", "S -5.74 0.89 0.00", "S 3.78 -4.60 0.00", "W 0.60 -0.94 -1.56", "W -0.98 1.81 -1.56", "W -2.57 -0.94 -1.56", "W 2.19 1.81 -1.56", "W -0.98 -3.68 -1.56", "W 3.78 -0.94 -1.56", "W 2.19 -3.68 -1.56", "W -4.15 1.81 -1.56", "W 0.60 4.55 -1.56", "W -2.57 4.55 -1.56", "W -4.15 -3.68 -1.56", "W 5.36 1.81 -1.56", "W -5.74 -0.94 -1.56", "S 0.60 0.89 -3.13", "S -0.98 -1.85 -3.13", "S -2.57 0.89 -3.13", "S 2.19 -1.85 -3.13", "S -0.98 3.64 -3.13", "S 3.78 0.89 -3.13", "S 2.19 3.64 -3.13", "S -4.15 -1.85 -3.13", "S 0.60 -4.60 -3.13"]}, "notes_on_the_results": {"doubts": ["The run reached its limit of time at 702 fs, so more might yet have happened."]}, "run_times": ["r²SCAN relaxation in VASP (108 atoms): 1,420 s on 32 vCPUs (Intel Xeon).", "single points of a free atom or molecule in VASP, in several spin states (r²SCAN) (1 atoms): 32 s on 16 vCPUs (AMD EPYC).", "a leg of a r²SCAN trajectory in VASP, 6 runs (109 atoms): 4,703 to 7,809 s each on 32 vCPUs (AMD EPYC, Intel Xeon).", "single points in VASP (r²SCAN, r²SCAN+rVV10, PBEsol, RPBE), 2 runs (108 to 109 atoms): 535 to 972 s each on 32 vCPUs (AMD EPYC, Intel Xeon).", "single points of a free atom or molecule in VASP, in several spin states (r²SCAN, r²SCAN+rVV10, PBEsol, RPBE) (1 atoms): 54 s on 16 vCPUs (AMD EPYC).", "r²SCAN single point in VASP, with Bader's charges by critic2 (108 atoms): 315 s on 32 vCPUs (AMD EPYC)."]}